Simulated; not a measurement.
{"subject": "Diffusion of Mo along the coincidence interface of Ru(0001) with Ti-terminated TiN(111)", "series": ["Solutes and the host's own atoms diffusing along the coincidence interface of Ru(0001) with Ti-terminated TiN(111), in which the moving element changes", "Diffusion of Mo along interfaces of Ru (hcp), in which the liner or cap changes"], "method": "Plane-wave PAW r²SCAN, at a cutoff of 510 eV, with no spin–orbit coupling, zero-point energy, tunnelling or entropy. The periodic cell has 187 sites and one defect, 10.8 Å from its images. Its size is fixed, as are the atoms at its second interface, 12.9 Å away through the Ru and 9.5 Å on the other side. The perfect crystal's cell has 96 sites, and meshes that are about as dense. A learned potential proposed the defect's forms and the hops between them, some of several atoms at once, from 4.5 Å into the Ru, where heights are negative, to 1.0 Å beyond the interface. The guest wasn't tried on the sites of the TiN or inside that, where it may lie lower. An optimiser of ours then relaxed on r²SCAN's forces the forms that might be lowest, and the forms and saddles of the lowest routes, aiming at 0.03 eV/Å, on 4 k-points and with a Gaussian smearing of 0.25 eV. Those runs had no spin. It passed by those of the host's hops that the potential, corrected by the case's DFT results, put about 0.3 eV or more under their route's top. Hops in which atoms pass from site to site in a ring round the cell were left out. Each relaxed hop was traced from end to end, in steps that move no atom by more than about 1 Å, so a short one may have no points but its ends and its top. No frequencies were calculated. Each energy is a single point on 25 k-points, with a search for lower electronic states, extrapolated from a smearing of 0.15 eV. There the program solves a few k-points and interpolates to the rest, and the search's trials take a coarser mesh. The other methods are such single points on r²SCAN's deciding structures, on 25 k-points, scaled to their own volume of Ru: PBEsol (480 eV, lengths × 0.9954) and RPBE (480 eV, lengths × 1.0116). Lengths, charges and moments are r²SCAN's. A route is a chain of hops that carries Mo on without end, at least partly along the named direction, and its migration barrier is its highest point over that defect's lowest form. A guest and its vacancy or extra atom travel together, within about half the cell's width, so routes on which they part are left out. Each activation energy counts from the lowest state in its own cell, so where the interface binds the mover it can have a higher one than the crystal and still carry more. An activation energy adds the cost of forming that defect from the lowest state of Mo in the same cell, with the host's atoms taken from or given to the perfect crystal.", "known_errors": "In random cases without a gap, a second search, twice as hard and on another potential, changed the easiest direction's value by 0.03 eV on average (2% of the mean value), and by over 0.1 eV in 4 of 32, and the other direction's by 0.02 eV on average (1% of the mean value), and by over 0.1 eV in 3 of 32. In tests, mostly of metals' grain boundaries, a new search in a cell of about twice the area changed the easiest direction's value by 0.15 eV on average (8% of the mean value), and by over 0.1 eV in 7 of 12, and the other direction's by 0.13 eV on average (6% of the mean value), and by over 0.1 eV in 3 of 11. One ordered boundary or interface at 0 K isn't a real one, which is more disordered and has many routes.", "lab_check": "This sort missed its lab check, of activation energies along wires' interfaces. Differences between liners or caps were off by 0.39 eV, or 128% of their measured size. Real liners and caps are often amorphous, and ours are crystals.", "clean_interface": {"method": "r²SCAN", "surface_cells_of_wire_and_partner": [16, 13], "angle_between_their_shortest_lattice_vectors_deg": 13.9, "wire_strain_percent": 0, "partner_principal_strains_percent": [0.3, 0.3], "wire_thickness_A": 12.9, "partner_thickness_A": 9.5, "wire_atoms_in_a_full_layer": 16, "wire_atoms_added_at_the_interface": 0, "wires_outer_layers": [{"atoms": 16, "spacing_from_the_partners_first_layer_A": 2.24}], "pairs_across_the_interface": {"Ru-N": {"shortest_A": 3.45}, "Ru-Ti": {"shortest_A": 2.41, "within_3.67_A": {"pairs_per_nm2": 53.3, "mean_A": 2.99}}}, "work_of_separation_J_m2": 5.19, "work_of_parting_one_layer_within_the_wire_J_m2": 4.95, "found_by": "learned potentials' searches over translations and the number of the wire's atoms, with the lowest forms relaxed in r²SCAN. The orientation and termination were chosen, and the interface was kept sharp."}, "in_the_perfect_crystal": [{"defect": "Mo on a site", "searched": {"PET-MAD": {"starts": 5, "forms": 1}, "r²SCAN": {"forms": 1}}, "forms": [{"form": "A", "Mo": {"neighbours_A": {"Ru": [2.65, 2.65, 2.65, 2.65, 2.65, 2.65, 2.72, 2.72, 2.72, 2.72, 2.72, 2.72]}, "next_atom_beyond_those_A": 3.78, "Voronoi_volume_A3": 13.7, "from_the_nearest_Ru_site_A": 0.0, "Bader_charge_e": 0.85}, "over_the_lowest_form_eV": {"r²SCAN": 0.0}}], "lowest_form_over_the_lowest_state_of_Mo_here_eV": {"r²SCAN": 0.0, "PBEsol": 0.0, "RPBE": 0.0}}, {"defect": "Mo in place of Ru, with one Ru vacancy", "searched": {"PET-MAD": {"starts": 40, "forms": 15, "paths": 56}, "r²SCAN": {"forms": 11, "paths": 4, "further_tops_looked_at": 10}}, "forms": [{"form": "A", "Mo": {"neighbours_A": {"Ru": [2.64, 2.65, 2.65, 2.66, 2.67, 2.68, 2.69, 2.71, 2.71, 2.72, 2.73, 2.73]}, "next_atom_beyond_those_A": 3.76, "Voronoi_volume_A3": 13.7, "from_the_nearest_Ru_site_A": 0.03, "Bader_charge_e": 0.86}, "emptiest_Ru_site_before_it_was_emptied": {"neighbours_A": {"Ru": [2.64, 2.64, 2.64, 2.64, 2.64, 2.64, 2.7, 2.7, 2.7, 2.7, 2.7, 2.7]}, "next_atom_beyond_those_A": 3.78, "Voronoi_volume_A3": 13.5}, "nearest_atom_to_that_site_now_A": 2.59, "Mo_to_that_A": 5.02, "over_the_lowest_form_eV": {"r²SCAN": 0.0}}, {"form": "B", "Mo": {"neighbours_A": {"Ru": [2.65, 2.65, 2.65, 2.65, 2.65, 2.65, 2.72, 2.72, 2.72, 2.72, 2.74, 2.74]}, "next_atom_beyond_those_A": 3.77, "Voronoi_volume_A3": 13.7, "from_the_nearest_Ru_site_A": 0.0, "Bader_charge_e": 0.87}, "emptiest_Ru_site_before_it_was_emptied": {"neighbours_A": {"Ru": [2.64, 2.64, 2.64, 2.64, 2.64, 2.64, 2.7, 2.7, 2.7, 2.7, 2.7, 2.7]}, "next_atom_beyond_those_A": 3.78, "Voronoi_volume_A3": 13.5}, "nearest_atom_to_that_site_now_A": 2.61, "Mo_to_that_A": 5.41, "over_the_lowest_form_eV": {"r²SCAN": 0.0}}, {"form": "C", "Mo": {"neighbours_A": {"Ru": [2.62, 2.62, 2.63, 2.63, 2.68, 2.69, 2.69, 2.72, 2.72, 2.78, 2.78]}, "next_atom_beyond_those_A": 3.71, "Voronoi_volume_A3": 14.9, "from_the_nearest_Ru_site_A": 0.09, "Bader_charge_e": 0.83}, "emptiest_Ru_site_before_it_was_emptied": {"neighbours_A": {"Ru": [2.64, 2.64, 2.64, 2.64, 2.64, 2.64, 2.7, 2.7, 2.7, 2.7, 2.7, 2.7]}, "next_atom_beyond_those_A": 3.78, "Voronoi_volume_A3": 13.5}, "nearest_atom_to_that_site_now_A": 2.55, "Mo_to_that_A": 2.55, "over_the_lowest_form_eV": {"r²SCAN": 0.02}}, {"form": "D", "Mo": {"neighbours_A": {"Ru": [2.65, 2.65, 2.65, 2.65, 2.65, 2.66, 2.71, 2.72, 2.72, 2.72, 2.72, 2.76]}, "next_atom_beyond_those_A": 3.77, "Voronoi_volume_A3": 13.7, "from_the_nearest_Ru_site_A": 0.01, "Bader_charge_e": 0.85}, "emptiest_Ru_site_before_it_was_emptied": {"neighbours_A": {"Ru": [2.64, 2.64, 2.64, 2.64, 2.64, 2.64, 2.7, 2.7, 2.7, 2.7, 2.7, 2.7]}, "next_atom_beyond_those_A": 3.78, "Voronoi_volume_A3": 13.5}, "nearest_atom_to_that_site_now_A": 2.6, "Mo_to_that_A": 4.65, "over_the_lowest_form_eV": {"r²SCAN": 0.07}}, {"form": "E", "Mo": {"neighbours_A": {"Ru": [2.65, 2.65, 2.65, 2.65, 2.65, 2.65, 2.72, 2.72, 2.72, 2.72, 2.73, 2.73]}, "next_atom_beyond_those_A": 3.78, "Voronoi_volume_A3": 13.7, "from_the_nearest_Ru_site_A": 0.0, "Bader_charge_e": 0.85}, "emptiest_Ru_site_before_it_was_emptied": {"neighbours_A": {"Ru": [2.64, 2.64, 2.64, 2.64, 2.64, 2.64, 2.7, 2.7, 2.7, 2.7, 2.7, 2.7]}, "next_atom_beyond_those_A": 3.78, "Voronoi_volume_A3": 13.5}, "nearest_atom_to_that_site_now_A": 2.61, "Mo_to_that_A": 6.02, "over_the_lowest_form_eV": {"r²SCAN": 0.08}}], "lowest_form_over_the_lowest_state_of_Mo_here_eV": {"r²SCAN": 2.81, "PBEsol": 3.04, "RPBE": 2.65}, "main_hops": [{"hop": 1, "between_forms": ["C", "C"], "atoms_that_move_A": [["Mo", 2.46]], "Mo_at_the_top": {"neighbours_A": {"Ru": [2.45, 2.45, 2.45, 2.45]}, "next_atom_beyond_those_A": 2.99, "Voronoi_volume_A3": 17.3, "Bader_charge_e": 0.84}, "top_over_its_two_ends_eV": {"r²SCAN": [1.59, 1.59]}, "top_over_the_lowest_form_eV": {"r²SCAN": 1.61}}, {"hop": 2, "between_forms": ["C", "D"], "atoms_that_move_A": [["Ru", 2.67]], "Ru_at_the_top": {"neighbours_A": {"Ru": [2.39, 2.44, 2.44, 2.54, 2.8, 2.81, 2.84, 2.84]}, "next_atom_beyond_those_A": 3.45, "Voronoi_volume_A3": 16.7, "Bader_charge_e": 0.08}, "top_over_its_two_ends_eV": {"r²SCAN": [2.31, 2.27]}, "top_over_the_lowest_form_eV": {"r²SCAN": 2.34}}, {"hop": 3, "between_forms": ["E", "B"], "atoms_that_move_A": [["Ru", 2.58]], "Ru_at_the_top": {"neighbours_A": {"Ru": [2.45, 2.45, 2.45, 2.45]}, "next_atom_beyond_those_A": 2.94, "Voronoi_volume_A3": 17.2, "Bader_charge_e": 0.08}, "top_over_its_two_ends_eV": {"r²SCAN": [2.3, 2.37]}, "top_over_the_lowest_form_eV": {"r²SCAN": 2.37}}, {"hop": 4, "between_forms": ["E", "D"], "atoms_that_move_A": [["Ru", 2.68]], "Ru_at_the_top": {"neighbours_A": {"Ru": [2.39, 2.44, 2.44, 2.55, 2.79, 2.81, 2.81, 2.82]}, "next_atom_beyond_those_A": 3.47, "Voronoi_volume_A3": 16.7, "Bader_charge_e": 0.09}, "top_over_its_two_ends_eV": {"r²SCAN": [2.37, 2.38]}, "top_over_the_lowest_form_eV": {"r²SCAN": 2.45}}], "lowest_route_in_any_direction": {"hops_in_a_repeat": 14, "repeat_A": 4.26, "highest_hop": 4, "migration_barrier_eV": {"r²SCAN": 2.45, "PBEsol": 2.52, "RPBE": 2.25}}}, {"defect": "Mo as an interstitial, or on a site beside an interstitial Ru atom", "not_calculated": "The learned potential put this defect's forms, and any routes that it found, over 1 eV above another's."}], "at_the_interface": [{"defect": "Mo on a site", "searched": {"PET-MAD": {"starts": 28, "forms": 12}, "r²SCAN": {"forms": 6}}, "forms": [{"form": "A", "Mo": {"height_A": -3.18, "neighbours_A": {"Ru": [2.64, 2.64, 2.64, 2.69, 2.69, 2.69, 2.71, 2.71, 2.71, 2.71, 2.71, 2.71]}, "next_atom_beyond_those_A": 3.77, "Voronoi_volume_A3": 13.7, "from_the_nearest_Ru_site_A": 0.04, "Bader_charge_e": 0.86}, "over_the_lowest_form_eV": {"r²SCAN": 0.0}}, {"form": "B", "Mo": {"height_A": -3.22, "neighbours_A": {"Ru": [2.6, 2.65, 2.66, 2.67, 2.68, 2.7, 2.7, 2.7, 2.71, 2.71, 2.72, 2.73]}, "next_atom_beyond_those_A": 3.75, "Voronoi_volume_A3": 13.7, "from_the_nearest_Ru_site_A": 0.03, "Bader_charge_e": 0.86}, "over_the_lowest_form_eV": {"r²SCAN": 0.01}}, {"form": "C", "Mo": {"height_A": -3.22, "neighbours_A": {"Ru": [2.64, 2.64, 2.65, 2.66, 2.66, 2.7, 2.71, 2.71, 2.71, 2.71, 2.72, 2.73]}, "next_atom_beyond_those_A": 3.66, "Voronoi_volume_A3": 13.7, "from_the_nearest_Ru_site_A": 0.03, "Bader_charge_e": 0.86}, "over_the_lowest_form_eV": {"r²SCAN": 0.03}}], "lowest_form_over_the_lowest_state_of_Mo_here_eV": {"r²SCAN": 0.0, "PBEsol": 0.0, "RPBE": 0.0}}, {"defect": "Mo in place of Ru, with one Ru vacancy", "searched": {"PET-MAD": {"starts": 292, "forms": 276, "paths": 748}, "r²SCAN": {"forms": 33, "paths": 12, "further_tops_looked_at": 12}}, "forms": [{"form": "A", "Mo": {"height_A": -3.2, "neighbours_A": {"Ru": [2.61, 2.65, 2.66, 2.67, 2.67, 2.69, 2.7, 2.7, 2.7, 2.71, 2.73, 2.77]}, "next_atom_beyond_those_A": 3.73, "Voronoi_volume_A3": 13.7, "from_the_nearest_Ru_site_A": 0.07, "Bader_charge_e": 0.86}, "emptiest_Ru_site_before_it_was_emptied": {"height_A": -1.21, "neighbours_A": {"Ti": [2.41], "Ru": [2.59, 2.59, 2.63, 2.67, 2.67, 2.68, 2.68, 2.69, 2.75]}, "next_atom_beyond_those_A": 3.48, "Voronoi_volume_A3": 14.1}, "nearest_atom_to_that_site_now_A": 2.18, "Mo_to_that_A": 4.5, "over_the_lowest_form_eV": {"r²SCAN": 0.0}}, {"form": "B", "Mo": {"height_A": -3.21, "neighbours_A": {"Ru": [2.6, 2.64, 2.65, 2.68, 2.68, 2.69, 2.7, 2.71, 2.71, 2.71, 2.73, 2.73]}, "next_atom_beyond_those_A": 3.73, "Voronoi_volume_A3": 13.7, "from_the_nearest_Ru_site_A": 0.08, "Bader_charge_e": 0.86}, "emptiest_Ru_site_before_it_was_emptied": {"height_A": -1.21, "neighbours_A": {"Ti": [2.41], "Ru": [2.59, 2.59, 2.63, 2.67, 2.67, 2.68, 2.68, 2.69, 2.75]}, "next_atom_beyond_those_A": 3.48, "Voronoi_volume_A3": 14.1}, "nearest_atom_to_that_site_now_A": 2.17, "Mo_to_that_A": 5.88, "over_the_lowest_form_eV": {"r²SCAN": 0.0}}, {"form": "C", "Mo": {"height_A": -3.23, "neighbours_A": {"Ru": [2.54, 2.6, 2.62, 2.63, 2.64, 2.65, 2.67, 2.71, 2.76, 2.76, 2.8]}, "next_atom_beyond_those_A": 3.62, "Voronoi_volume_A3": 14.5, "from_the_nearest_Ru_site_A": 0.08, "Bader_charge_e": 0.84}, "emptiest_Ru_site_before_it_was_emptied": {"height_A": -1.21, "neighbours_A": {"Ti": [2.41], "Ru": [2.59, 2.59, 2.63, 2.67, 2.67, 2.68, 2.68, 2.69, 2.75]}, "next_atom_beyond_those_A": 3.48, "Voronoi_volume_A3": 14.1}, "nearest_atom_to_that_site_now_A": 2.17, "Mo_to_that_A": 2.56, "over_the_lowest_form_eV": {"r²SCAN": 0.05}}, {"form": "D", "Mo": {"height_A": -3.2, "neighbours_A": {"Ru": [2.6, 2.66, 2.66, 2.67, 2.67, 2.68, 2.7, 2.71, 2.75, 2.77, 2.77]}, "next_atom_beyond_those_A": 3.6, "Voronoi_volume_A3": 15.0, "from_the_nearest_Ru_site_A": 0.11, "Bader_charge_e": 0.83}, "emptiest_Ru_site_before_it_was_emptied": {"height_A": -3.25, "neighbours_A": {"Ru": [2.62, 2.63, 2.63, 2.65, 2.65, 2.69, 2.7, 2.7, 2.7, 2.7, 2.7, 2.72]}, "next_atom_beyond_those_A": 3.68, "Voronoi_volume_A3": 13.5}, "nearest_atom_to_that_site_now_A": 2.55, "Mo_to_that_A": 2.6, "over_the_lowest_form_eV": {"r²SCAN": 0.88}}, {"form": "E", "Mo": {"height_A": -3.23, "neighbours_A": {"Ru": [2.64, 2.64, 2.65, 2.65, 2.66, 2.66, 2.68, 2.7, 2.74, 2.74, 2.78]}, "next_atom_beyond_those_A": 3.66, "Voronoi_volume_A3": 14.7, "from_the_nearest_Ru_site_A": 0.05, "Bader_charge_e": 0.83}, "emptiest_Ru_site_before_it_was_emptied": {"height_A": -3.24, "neighbours_A": {"Ru": [2.62, 2.62, 2.62, 2.64, 2.68, 2.69, 2.69, 2.7, 2.7, 2.7, 2.71, 2.72]}, "next_atom_beyond_those_A": 3.74, "Voronoi_volume_A3": 13.5}, "nearest_atom_to_that_site_now_A": 2.48, "Mo_to_that_A": 2.65, "over_the_lowest_form_eV": {"r²SCAN": 0.92}}], "lowest_form_over_the_lowest_state_of_Mo_here_eV": {"r²SCAN": 1.68, "PBEsol": 1.81, "RPBE": 1.58}, "main_hops": [{"hop": 1, "between_forms": ["one that isn't listed", "one that isn't listed"], "atoms_that_move_A": [["Mo", 2.53]], "Mo_at_the_top": {"height_A": -3.13, "neighbours_A": {"Ru": [2.39, 2.49, 2.51, 2.52, 2.63]}, "next_atom_beyond_those_A": 2.91, "Voronoi_volume_A3": 16.9, "Bader_charge_e": 0.85}, "top_over_the_lowest_form_eV": {"r²SCAN": 2.46}}, {"hop": 2, "between_forms": ["one that isn't listed", "one that isn't listed"], "atoms_that_move_A": [["Ru", 2.73]], "Ru_at_the_top": {"height_A": -2.15, "neighbours_A": {"Ru": [2.44, 2.48, 2.49, 2.51]}, "next_atom_beyond_those_A": 2.77, "Voronoi_volume_A3": 16.9, "Bader_charge_e": -0.12}, "top_over_the_lowest_form_eV": {"r²SCAN": 2.5}}, {"hop": 3, "between_forms": ["one that isn't listed", "D"], "atoms_that_move_A": [["Ru", 2.8]], "Ru_at_the_top": {"height_A": -2.11, "neighbours_A": {"Mo": [2.39], "Ru": [2.48, 2.51, 2.52]}, "next_atom_beyond_those_A": 2.8, "Voronoi_volume_A3": 17.0, "Bader_charge_e": -0.19}, "top_over_the_lowest_form_eV": {"r²SCAN": 2.51}}, {"hop": 4, "between_forms": ["E", "D"], "atoms_that_move_A": [["Mo", 2.55]], "Mo_at_the_top": {"height_A": -3.13, "neighbours_A": {"Ru": [2.38, 2.46, 2.51, 2.54, 2.74, 2.8, 2.93, 2.95]}, "next_atom_beyond_those_A": 3.38, "Voronoi_volume_A3": 17.0, "Bader_charge_e": 0.86}, "top_over_its_two_ends_eV": {"r²SCAN": [1.6, 1.64]}, "top_over_the_lowest_form_eV": {"r²SCAN": 2.52}}], "lowest_route_along_[2-1-10]": {"hops_in_a_repeat": 33, "repeat_A": {"[2-1-10]": 5.41, "[01-10]": 9.37}, "highest_hop": 4, "migration_barrier_eV": {"r²SCAN": 2.52, "PBEsol": 2.69, "RPBE": 2.38}}, "lowest_route_along_[01-10]": {"hops_in_a_repeat": 33, "repeat_A": {"[2-1-10]": 5.41, "[01-10]": 9.37}, "highest_hop": 4, "migration_barrier_eV": {"r²SCAN": 2.52, "PBEsol": 2.69, "RPBE": 2.38}}}, {"defect": "Mo as an interstitial, or on a site beside an interstitial Ru atom", "not_calculated": "The learned potential put this defect's forms, and any routes that it found, over 1 eV above another's."}], "result": {"in the perfect crystal": {"carried_in_r²SCAN_by": "Mo in place of Ru, with one Ru vacancy", "activation_energy_eV": {"r²SCAN": 5.26, "PBEsol": 5.55, "RPBE": 4.9}}, "along [2-1-10]": {"carried_in_r²SCAN_by": "Mo in place of Ru, with one Ru vacancy", "activation_energy_eV": {"r²SCAN": 4.2, "PBEsol": 4.5, "RPBE": 3.96}}, "along [01-10]": {"carried_in_r²SCAN_by": "Mo in place of Ru, with one Ru vacancy", "activation_energy_eV": {"r²SCAN": 4.2, "PBEsol": 4.5, "RPBE": 3.96}}, "segregation_energy_eV_negative_if_bound": {"r²SCAN": -0.11, "PBEsol": -0.1, "RPBE": -0.09}, "easiest_top_over_the_lowest_state_in_the_perfect_crystal_eV": {"r²SCAN": 4.09, "PBEsol": 4.4, "RPBE": 3.87}, "easiest_direction_less_the_perfect_crystal_eV": {"r²SCAN": -1.06, "PBEsol": -1.05, "RPBE": -0.93}, "agreement": "The methods agree on the sign. In r²SCAN, PBEsol and RPBE the activation energy is lower along the interface. They span 0.13 eV, or 12% of the largest.", "with_the_segregation_energy_counted": {"about": "That difference plus the segregation energy is the change in the activation energy of the flux of Mo, while it's dilute and in equilibrium with the perfect crystal. A strongly bound one soon fills its sites, and then gains less.", "easiest_direction_less_the_perfect_crystal_eV": {"r²SCAN": -1.17, "PBEsol": -1.16, "RPBE": -1.03}, "agreement": "The methods agree on the sign. In r²SCAN, PBEsol and RPBE that flux has a lower activation energy along the interface. They span 0.14 eV, or 12% of the largest."}, "log10_rates": {"about": "The common logarithm of (kT/h) exp(−E/kT), per second, with that activation energy as E. The prefactor is assumed, and entropies and correlation are left out, so it may be off by a few powers of ten.", "at_100_C": {"easiest direction": {"r²SCAN": -43.8, "PBEsol": -47.9, "RPBE": -40.6, "spread": 7.3}, "perfect crystal": {"r²SCAN": -58.2, "PBEsol": -62.1, "RPBE": -53.3, "spread": 8.8}}, "at_400_C": {"easiest direction": {"r²SCAN": -18.3, "PBEsol": -20.5, "RPBE": -16.5, "spread": 4.0}, "perfect crystal": {"r²SCAN": -26.2, "PBEsol": -28.4, "RPBE": -23.5, "spread": 4.9}}}}, "structures": {"of": "Mo in place of Ru, with one Ru vacancy, at the interface, relaxed in r²SCAN", "cell_A": [[10.8172, 0.0, 0.0], [-5.4086, 9.368, 0.0], [5.4086, -3.1227, 22.3658]], "interface_at_z_A": 11.18, "symbols": "N N N N N N N N N N N N N Ti Ti Ti Ti Ti Ti Ti Ti Ti Ti Ti Ti Ti Ru Ru Ru Ru Ru Ru Ru Ru Ru Ru Ru Ru Ru Ru Ru Ru Ti Ti Ti Ti Ti Ti Ti Ti Ti Ti Ti Ti Ti N N N N N N N N N N N N N Ti Ti Ti Ti Ti Ti Ti Ti Ti Ti Ti Ti Ti N N N N N N N N N N N N N Ti Ti Ti Ti Ti Ti Ti Ti Ti Ti Ti Ti Ti Ru Ru Ru Ru Ru Ru Ru Ru Ru Ru Ru Ru Ru Ru Ru Ru Ru Ru Ru Ru Ru Ru Ru Ru Ru Ru Ru Ru Ru Ru Ru Ru Ru Ru Ru Ru Ru Ru Ru Ru Ru Ru Ru Ru Ru Ru Ru Ru Ru Ru Ru Ru Ru Ru Ru Ru Ru Ru Ru Ru Ru Ru Ru Ru Ru Ru Ru Ru Ru Ru Ru Ru Ru Ru Ru Ru Ru Ru Mo", "lowest_form_A": [[9.99, 3.34, 18.35], [12.06, 1.21, 18.32], [2.09, 4.08, 18.36], [14.12, -0.96, 18.36], [4.12, 1.94, 18.35], [5.0, 4.84, 18.37], [0.02, 6.22, 18.4], [6.19, -0.24, 18.4], [7.04, 2.65, 18.37], [7.91, 5.51, 18.37], [8.33, -2.35, 18.4], [9.15, 0.51, 18.36], [11.24, -1.65, 18.35], [8.7, 2.21, 19.55], [10.82, 0.04, 19.5], [11.66, 2.86, 19.5], [12.87, -2.19, 19.55], [2.87, 0.72, 19.5], [3.78, 3.61, 19.55], [9.57, 5.0, 19.54], [4.91, -1.5, 19.53], [5.77, 1.47, 19.54], [6.65, 4.33, 19.54], [1.76, 5.74, 19.53], [7.88, -0.61, 19.53], [4.61, 6.52, 19.54], [1.18, 5.91, 21.86], [5.34, -1.08, 21.86], [3.97, 1.2, 21.75], [2.53, 3.52, 21.76], [3.86, 5.81, 21.76], [8.02, -1.2, 21.86], [6.76, 1.18, 21.76], [5.32, 3.51, 21.74], [6.6, 5.89, 21.74], [10.68, -1.15, 21.75], [9.41, 1.17, 21.76], [8.02, 3.59, 21.74], [9.32, 6.0, 21.76], [13.42, -1.06, 21.76], [12.06, 1.21, 21.77], [10.7, 3.58, 21.75], [7.52, 7.16, 12.29], [9.51, 5.03, 12.29], [4.99, -1.44, 12.31], [0.71, 2.86, 12.28], [1.62, 5.77, 12.34], [7.86, -0.75, 12.33], [2.92, 0.75, 12.09], [3.7, 3.63, 12.27], [4.58, 6.43, 12.28], [10.79, -0.12, 12.33], [5.81, 1.48, 12.27], [6.64, 4.31, 12.31], [8.68, 2.13, 12.3], [-1.65, 6.71, 13.48], [0.38, 4.55, 13.47], [1.23, 7.44, 13.51], [2.45, 2.39, 13.39], [3.29, 5.3, 13.48], [9.53, -1.24, 13.49], [4.53, 0.26, 13.42], [5.36, 3.14, 13.45], [6.24, 6.0, 13.47], [12.49, -0.49, 13.4], [7.44, 0.93, 13.48], [8.29, 3.81, 13.47], [10.35, 1.62, 13.45], [7.9, 5.51, 14.68], [9.96, 3.34, 14.67], [-0.01, 6.23, 14.68], [12.06, 1.18, 14.61], [2.05, 4.07, 14.65], [2.89, 6.96, 14.68], [3.3, -0.96, 14.63], [4.12, 1.91, 14.63], [4.96, 4.81, 14.67], [11.22, -1.7, 14.67], [6.2, -0.25, 14.67], [7.03, 2.62, 14.68], [9.12, 0.47, 14.68], [9.56, 5.03, 15.92], [11.63, 2.87, 15.89], [1.65, 5.76, 15.93], [2.89, 0.72, 15.88], [3.72, 3.6, 15.9], [4.57, 6.49, 15.92], [4.97, -1.44, 15.92], [5.79, 1.44, 15.91], [6.64, 4.32, 15.92], [12.89, -2.16, 15.9], [7.88, -0.72, 15.93], [8.71, 2.15, 15.91], [10.81, -0.0, 15.89], [8.31, 3.83, 17.16], [10.39, 1.67, 17.15], [0.41, 4.56, 17.17], [12.48, -0.47, 17.15], [2.48, 2.41, 17.14], [3.32, 5.3, 17.16], [9.15, 6.72, 17.16], [4.56, 0.24, 17.16], [5.38, 3.13, 17.15], [6.24, 6.02, 17.16], [6.64, -1.92, 17.2], [7.46, 0.97, 17.16], [9.56, -1.19, 17.17], [10.7, 0.46, 1.59], [9.37, 2.79, 1.56], [8.02, 5.12, 1.53], [6.65, 7.47, 1.56], [2.6, 0.41, 1.6], [1.28, 2.79, 1.59], [-0.07, 5.12, 1.54], [-1.45, 7.44, 1.54], [5.29, 0.42, 1.53], [3.96, 2.77, 1.55], [2.62, 5.14, 1.54], [1.25, 7.47, 1.51], [7.99, 0.45, 1.54], [6.65, 2.78, 1.52], [5.31, 5.14, 1.53], [3.95, 7.49, 1.54], [9.36, -0.32, 3.65], [8.02, 2.01, 3.65], [6.67, 4.35, 3.65], [5.31, 6.7, 3.67], [1.25, -0.34, 3.68], [-0.09, 2.02, 3.69], [-1.44, 4.36, 3.66], [-2.8, 6.68, 3.66], [3.97, -0.35, 3.66], [2.62, 2.01, 3.68], [1.27, 4.37, 3.66], [-0.08, 6.69, 3.65], [6.66, -0.34, 3.65], [5.32, 2.0, 3.66], [3.97, 4.36, 3.64], [2.61, 6.7, 3.64], [8.03, 0.47, 5.83], [6.68, 2.81, 5.83], [5.33, 5.14, 5.83], [3.97, 7.49, 5.83], [10.74, 0.46, 5.82], [9.38, 2.82, 5.83], [8.02, 5.15, 5.83], [6.67, 7.49, 5.82], [2.62, 0.45, 5.8], [1.28, 2.81, 5.8], [-0.08, 5.16, 5.83], [-1.44, 7.49, 5.83], [5.33, 0.45, 5.82], [3.99, 2.8, 5.82], [2.63, 5.15, 5.83], [1.27, 7.49, 5.83], [9.4, -0.29, 7.94], [8.06, 2.05, 7.94], [6.69, 4.36, 7.97], [12.12, -0.28, 7.95], [10.76, 2.05, 7.92], [9.38, 4.4, 7.94], [8.02, 6.72, 7.96], [3.94, -0.29, 7.94], [2.65, 1.98, 7.89], [1.28, 4.39, 7.93], [-0.08, 6.73, 7.94], [6.71, -0.31, 7.94], [5.36, 2.01, 7.95], [3.97, 4.34, 7.94], [2.62, 6.7, 7.94], [8.09, 0.5, 10.08], [6.74, 2.81, 10.1], [5.31, 5.08, 10.11], [3.91, 7.55, 10.1], [10.78, 0.55, 10.03], [9.46, 2.9, 10.09], [8.0, 5.19, 10.11], [6.58, 7.54, 10.1], [1.39, 2.81, 9.98], [-0.03, 5.22, 10.08], [-1.47, 7.54, 10.08], [5.34, 0.4, 10.06], [4.0, 2.66, 10.06], [2.64, 5.17, 10.08], [1.29, 7.49, 10.06], [5.32, 6.69, 7.98]], "top_of_the_easiest_route_A": [[9.99, 3.34, 18.35], [12.06, 1.21, 18.32], [2.09, 4.08, 18.36], [14.12, -0.96, 18.36], [4.12, 1.94, 18.35], [5.0, 4.84, 18.37], [0.02, 6.22, 18.4], [6.19, -0.24, 18.4], [7.04, 2.65, 18.37], [7.91, 5.51, 18.37], [8.33, -2.35, 18.4], [9.15, 0.51, 18.36], [11.24, -1.65, 18.35], [8.7, 2.21, 19.55], [10.82, 0.04, 19.5], [11.66, 2.86, 19.5], [12.87, -2.19, 19.55], [2.87, 0.72, 19.5], [3.78, 3.61, 19.55], [9.57, 5.0, 19.54], [4.91, -1.5, 19.53], [5.77, 1.47, 19.54], [6.65, 4.33, 19.54], [1.76, 5.74, 19.53], [7.88, -0.61, 19.53], [4.61, 6.52, 19.54], [1.18, 5.91, 21.86], [5.34, -1.08, 21.86], [3.97, 1.2, 21.75], [2.53, 3.52, 21.76], [3.86, 5.81, 21.76], [8.02, -1.2, 21.86], [6.76, 1.18, 21.76], [5.32, 3.51, 21.74], [6.6, 5.89, 21.74], [10.68, -1.15, 21.75], [9.41, 1.17, 21.76], [8.02, 3.59, 21.74], [9.32, 6.0, 21.76], [13.42, -1.06, 21.76], [12.06, 1.21, 21.77], [10.7, 3.58, 21.75], [7.53, 7.21, 12.29], [9.52, 5.06, 12.27], [5.01, -1.42, 12.32], [0.76, 2.94, 12.34], [1.63, 5.81, 12.32], [7.89, -0.71, 12.27], [2.99, 0.81, 12.31], [3.73, 3.67, 12.29], [4.59, 6.47, 12.29], [10.84, -0.08, 12.3], [5.83, 1.5, 12.29], [6.65, 4.35, 12.26], [8.7, 2.16, 12.33], [-1.64, 6.74, 13.48], [0.39, 4.6, 13.49], [1.25, 7.47, 13.49], [2.47, 2.46, 13.45], [3.32, 5.33, 13.48], [9.56, -1.2, 13.46], [4.59, 0.27, 13.48], [5.39, 3.16, 13.45], [6.26, 6.02, 13.45], [12.52, -0.46, 13.44], [7.46, 0.95, 13.48], [8.3, 3.84, 13.47], [10.38, 1.66, 13.45], [7.91, 5.53, 14.67], [9.98, 3.37, 14.68], [0.0, 6.25, 14.68], [12.06, 1.22, 14.64], [2.08, 4.11, 14.67], [2.91, 7.0, 14.67], [3.33, -0.94, 14.67], [4.15, 1.95, 14.67], [4.99, 4.84, 14.67], [11.24, -1.67, 14.67], [6.23, -0.23, 14.67], [7.04, 2.65, 14.68], [9.14, 0.49, 14.66], [9.56, 5.05, 15.92], [11.64, 2.9, 15.9], [1.66, 5.78, 15.93], [2.91, 0.74, 15.9], [3.74, 3.63, 15.91], [4.58, 6.51, 15.92], [4.99, -1.43, 15.93], [5.81, 1.46, 15.92], [6.65, 4.34, 15.91], [12.9, -2.15, 15.91], [7.9, -0.71, 15.93], [8.72, 2.17, 15.91], [10.82, 0.01, 15.9], [8.32, 3.84, 17.15], [10.39, 1.68, 17.16], [0.41, 4.57, 17.17], [12.49, -0.47, 17.15], [2.48, 2.42, 17.15], [3.33, 5.31, 17.16], [9.15, 6.73, 17.16], [4.57, 0.25, 17.17], [5.38, 3.14, 17.16], [6.25, 6.02, 17.16], [6.65, -1.91, 17.19], [7.47, 0.97, 17.16], [9.56, -1.19, 17.16], [10.68, 0.43, 1.59], [9.36, 2.77, 1.55], [8.01, 5.1, 1.54], [6.64, 7.44, 1.55], [2.59, 0.39, 1.59], [1.27, 2.78, 1.59], [-0.09, 5.1, 1.53], [-1.46, 7.42, 1.55], [5.28, 0.4, 1.55], [3.95, 2.75, 1.55], [2.61, 5.12, 1.53], [1.23, 7.45, 1.51], [7.97, 0.43, 1.53], [6.64, 2.76, 1.53], [5.3, 5.12, 1.52], [3.93, 7.48, 1.53], [9.32, -0.36, 3.66], [7.99, 1.98, 3.65], [6.64, 4.32, 3.65], [5.28, 6.67, 3.64], [1.23, -0.38, 3.67], [-0.1, 1.98, 3.63], [-1.46, 4.33, 3.65], [-2.82, 6.65, 3.65], [3.95, -0.39, 3.66], [2.61, 1.98, 3.67], [1.24, 4.34, 3.66], [-0.11, 6.65, 3.66], [6.64, -0.37, 3.65], [5.3, 1.97, 3.65], [3.94, 4.32, 3.64], [2.58, 6.67, 3.64], [7.97, 0.46, 5.82], [6.68, 2.76, 5.83], [5.25, 5.12, 5.8], [3.92, 7.44, 5.81], [10.68, 0.41, 5.8], [9.36, 2.76, 5.7], [8.0, 5.07, 5.84], [6.63, 7.42, 5.81], [2.59, 0.4, 5.79], [1.25, 2.76, 5.8], [-0.16, 5.09, 5.82], [-1.48, 7.42, 5.83], [5.3, 0.41, 5.82], [3.96, 2.75, 5.81], [2.58, 5.1, 5.81], [1.23, 7.43, 5.82], [9.32, -0.34, 7.91], [6.48, 4.4, 7.94], [5.24, 6.69, 7.93], [12.04, -0.4, 7.89], [10.72, 1.99, 7.87], [7.97, 6.65, 7.94], [3.93, -0.38, 7.91], [2.64, 1.94, 7.88], [1.22, 4.32, 7.92], [-0.12, 6.66, 7.96], [6.62, -0.39, 7.94], [5.33, 1.95, 7.93], [3.89, 4.3, 7.93], [2.58, 6.65, 7.94], [8.0, 0.53, 10.01], [6.73, 2.73, 10.05], [5.23, 5.1, 10.1], [3.88, 7.49, 10.07], [10.67, 0.46, 9.96], [9.57, 2.86, 10.26], [7.97, 5.1, 10.07], [6.54, 7.47, 10.07], [2.56, 0.35, 9.98], [1.34, 2.74, 9.97], [-0.01, 5.15, 10.11], [-1.5, 7.43, 10.06], [5.27, 0.34, 10.08], [3.99, 2.65, 10.08], [2.6, 5.07, 10.07], [1.24, 7.45, 10.06], [8.55, 3.24, 8.06]]}, "run_times": ["search for forms and paths on the learned potential PET-MAD, 19 runs (95 to 187 atoms): 3 to 3,788 s each on 8 vCPUs (AMD EPYC, Intel Xeon).", "search for forms and paths on the learned potential PET-MAD, 2 runs (186 to 188 atoms): 6,377 to 10,922 s each on 16 vCPUs (AMD EPYC).", "r²SCAN relaxations of forms, paths and saddles in the DFT code, 57 runs (186 to 187 atoms): 238 to 4,556 s each on 16 vCPUs (AMD EPYC, Intel Xeon).", "r²SCAN single point, with a search for lower electronic states, in the DFT code, 12 runs (186 to 187 atoms): 73 to 133 s each on one H100.", "PBEsol stresses of the perfect crystal, for its lattice, in the DFT code (2 atoms): 13 s on 16 vCPUs (AMD EPYC).", "PBEsol single point, with a search for lower electronic states, in the DFT code, 6 runs (186 to 187 atoms): 46 to 76 s each on one H100.", "RPBE stresses of the perfect crystal, for its lattice, in the DFT code (2 atoms): 13 s on 16 vCPUs (AMD EPYC).", "RPBE single point, with a search for lower electronic states, in the DFT code, 6 runs (186 to 187 atoms): 44 to 78 s each on one H100.", "r²SCAN single point, with a search for lower electronic states, in the DFT code (187 atoms): 119 s on one H200.", "PBEsol single point, with a search for lower electronic states, in the DFT code (187 atoms): 71 s on one H200.", "RPBE single point, with a search for lower electronic states, in the DFT code (187 atoms): 74 s on one H200.", "r²SCAN relaxations of forms, paths and saddles in the DFT code, 21 runs (95 to 96 atoms): 152 to 2,478 s each on 8 vCPUs (AMD EPYC, Intel Xeon).", "r²SCAN single point, with a search for lower electronic states, in the DFT code, 11 runs (95 to 96 atoms): 584 to 2,020 s each on 8 vCPUs (AMD EPYC, AMD EPYC 9755, Intel Xeon).", "PBEsol single point, with a search for lower electronic states, in the DFT code, 5 runs (95 to 96 atoms): 355 to 1,407 s each on 8 vCPUs (AMD EPYC, Intel Xeon).", "RPBE single point, with a search for lower electronic states, in the DFT code, 5 runs (95 to 96 atoms): 338 to 1,329 s each on 8 vCPUs (AMD EPYC, Intel Xeon)."]}